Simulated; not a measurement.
{"what": "One Ar atom of 50 eV hits bare amorphous Al₂O₃, along the normal, as an ion from a plasma would", "aimed_at": "a point 0.1 Å from the highest Al atom", "series": "Other records change one of the energy, the projectile, the angle, the aim and the surface.", "method": "Born–Oppenheimer dynamics on r²SCAN forces from plane-wave PAW DFT in VASP, at a cutoff of 400 eV, with the PAW files Al_GW, O_GW_new, H_GW and Ar_GW, the Γ point, Gaussian smearing of 0.08 eV and no dipole correction. Our script moved the atoms by velocity Verlet, with a varying time step. The slab was relaxed in r²SCAN, to forces of 0.03 eV/Å, and starts at rest, with no thermal or zero-point motion. The Ar arrives as a neutral atom with 50 eV far from the surface, and stands for an ion that has been neutralised on its way in. The atoms at the slab's back are on weak springs, with friction and a mass of at least 16 daltons, so that they take up the shock as a deep solid would. Atoms over 6.0 Å to the side of the first contact have a weaker friction, which takes up what would have spread sideways, unless the projectile has touched them or they're off their sites. Spin-polarised states are tried as atoms come loose. They're also tried every 70 steps while a bond is broken. From 265 fs on, up to 32 more trials come every four steps while a recoil of B, C, N, O, S, Se, Mo or W that has been torn from its bonds has no moment, or has come back with a high spin (when a lower one is tried), and up to 20 of them every ten steps while a bond is broken and there's no spin. A torn recoil counts as loose. If a trial's state is lower, and the atom or group that gains the moment is loose, that gets the difference back as motion, having been pulled back by too high a state. Otherwise the difference is lost. Whatever comes clear of the slab is taken out of the cell, and its energy is corrected for the rest of its way by calculating it and the slab apart. The run ends 60 fs after the last atom had 1 eV or was on its way out, or at a limit of time or steps. It goes on for up to 510 fs after the hardest collision while a halogen, or a projectile heavier than He, is driven in and most of the energy is potential, since it may then rebound. If a bond has changed, an atom other than H is over 2 Å from its place, or the slab has gained or lost an atom, it's then relaxed with its back held, which is a sudden quench.", "surface": "The slab was cut from a glass that the learned potential PET-MAD-S 1.6 quenched from the melt, and that r²SCAN+rVV10 relaxed to zero stress. Its lower part is held, and carries three split water molecules. That potential placed the water, and annealed the slab, and r²SCAN+rVV10 then chose among several forms. This is one patch of 1.1 nm² of one glass, whose sites differ from each other and from other patches'. For this impact it was repeated sideways, to 2 times the area. The cell is Al₇₂O₁₁₄H₁₂, over 222 Å², and 10.1 Å thick. Here only 60 atoms count as its back, and the rest are free.", "known_errors": "This is one trajectory, and no yield or mean. The first collision changes smoothly with the aim and the energy, but what leaves and what damage stays can change wholly with a shift of a few tenths of an Å, as a real surface's vibrations would bring. The surface is undamaged, where one under a plasma is soon disordered. The electrons stay in their ground state, so an ion's neutralisation energy and any heating of the electrons are left out. Along the part of its path that lies no more than 1 Å outside the slab, Lindhard and Scharff's formula puts the projectile's loss to them at 0.4 eV (under 1% of its energy), which is only a rough guide for so slow an atom, and ignores the slab's gap, which should lessen it. The usual cells' sizes and frictions were tested with the learned potential NEP89 and a ZBL repulsion, on 780 impacts of Ar at 25 to 75 eV on 13 surfaces, against cells of about 800 to 1,500 atoms, which for the amorphous ones were wider but no deeper. The projectile's fate was the same in 97%, and the energy that it kept differed by a mean 0.4% of the impact's. Where either cell lost an atom off its top, both lost as many in about 70%. The counts of broken bonds differed by 28% of their mean. This sort of impact hasn't been checked against measurements.", "depths": "Depths count down from the host's top, which is the highest atom of its own elements in the slab at rest, outside any loose molecule, and are negative above that. Bonds are judged by distance.", "first_atoms_near_the_line_of_flight_in_r²SCAN": [{"atom": "Al", "depth_Å": 0.49, "off_the_line_by_Å": 0.1, "bonded_to": "3 O", "its_shortest_bond_Å": 1.67, "Bader_charge_e": 2.43}, {"atom": "O", "depth_Å": 0.0, "off_the_line_by_Å": 1.69, "bonded_to": "2 Al", "its_shortest_bond_Å": 1.67, "Bader_charge_e": -1.61}, {"atom": "O", "depth_Å": 0.54, "off_the_line_by_Å": 1.58, "bonded_to": "2 Al", "its_shortest_bond_Å": 1.68, "Bader_charge_e": -1.62}, {"atom": "O", "depth_Å": 1.27, "off_the_line_by_Å": 1.58, "bonded_to": "3 Al", "its_shortest_bond_Å": 1.75, "Bader_charge_e": -1.67}], "outcome_in_r²SCAN": "The Ar is reflected, and keeps 1.40 eV (2.8% of its energy). Nothing else leaves within 271 fs. Once relaxed, atoms of the slab that have moved by over 1 Å: none. The furthest move is 0.58 Å. Bonds between its remaining atoms that are broken: 1 Al–O. New ones: 2 Al–O (2.13 to 2.15 Å). That is only a rearrangement, within 0.2 eV of the untouched slab's energy.", "the_trajectory_in_r²SCAN": {"fs": 271, "steps": 144, "the_projectile's_greatest_depth_Å": -0.39, "its_closest_approaches_Å": {"Al": 1.33, "O": 1.95}, "what_came_clear": [{"what": "Ar", "through": "the top", "clear_after_fs": 144, "kinetic_energy_far_away_eV": 1.4, "degrees_from_the_normal": 56, "turned_by_degrees": 124, "cost_of_the_rest_of_its_way_when_taken_out_eV": 0.03}], "greatest_kinetic_energy_of_one_of_the_slab's_atoms_eV": {"Al": {"in_the_trajectory": 35.86, "from_a_head-on_collision_of_two_free_atoms": 48.12}, "O": {"in_the_trajectory": 14.77, "from_a_head-on_collision_of_two_free_atoms": 40.84}}, "where_the_energy_is_at_the_end_eV": {"the_motion_of_all_that_left": 1.4, "the_motion_of_all_that_stayed": 12.71, "potential_energy": 16.18, "taken_up_by_friction": 20.09, "lost_by_the_total's_error": -0.39}, "some_steps": {"columns": ["fs", "the projectile's depth, Å", "its kinetic energy, eV", "its nearest atom, Å", "the slab's kinetic energy, eV", "the potential energy, eV"], "rows": [[0.8, -3.37, 50.03, "O 3.77", 0.0, -0.03], [5.0, -2.72, 50.03, "O 3.20", 0.0, -0.03], [9.2, -2.07, 49.78, "Al 2.56", 0.0, 0.24], [13.4, -1.43, 47.43, "Al 1.92", 0.05, 2.52], [18.6, -0.73, 20.56, "Al 1.33", 6.55, 23.04], [19.5, -0.65, 13.12, "Al 1.33", 12.68, 24.39], [39.1, -0.42, 1.13, "O 2.50", 26.83, 22.02], [65.2, -0.68, 1.34, "Al 3.03", 22.81, 25.14], [89.1, -0.99, 1.38, "O 3.00", 20.02, 25.66], [113.2, -1.34, 1.43, "O 3.27", 16.81, 26.44], [136.3, -1.69, 1.43, "O 3.58", 16.55, 24.28], [177.3, null, null, null, 14.97, 22.13], [259.0, null, null, null, 14.03, 15.75]]}}, "the_hardest_collision": {"about": "The step with the greatest force on the projectile, before anything had left. Its potential energy counts from the slab at rest and the projectile far away, and is a single point in each method on r²SCAN's structures.", "fs": 19.5, "depth_Å": -0.65, "nearest_atom": "Al", "distance_Å": 1.33, "r²SCAN_force_eV_per_Å": 93.8, "the_projectile's_kinetic_energy_eV": 13.12, "potential_energy_eV": {"r²SCAN": 24.39, "r²SCAN+rVV10": 24.26, "PBEsol": 23.74, "RPBE": 25.07}, "the_methods'_spread": "1.33 eV, which is 3% of the impact's energy"}, "afterwards": {"about": "The slab was relaxed in r²SCAN to forces of 0.06 eV/Å, which can leave a few tenths of an eV of strain. The lasting energy is that of this slab, and of each atom or group that was taken out, relaxed and at rest, over the untouched slab's and the free projectile's. The other methods' are single points on r²SCAN's structures.", "lasting_energy_eV (negative is downhill)": {"r²SCAN": 0.08, "r²SCAN+rVV10": 0.09, "PBEsol": 0.11, "RPBE": 0.22}, "methods_on_its_sign": "too near zero to tell"}, "starting_structure": {"about": "36 atoms at and beneath the first contact, relaxed in r²SCAN. All places are in Cartesian Å, with x and y from the aim, and z from the host's top. The line of flight crosses x = y = 0 at z = -0.49.", "cell": [[10.29, 10.699, 0.0], [-10.437, 10.699, 0.0], [0.0, 0.0, 24.1]], "r²SCAN_gap_on_these_k-points_eV": 4.3, "atoms": ["O -1.68 -0.20 0.00", "Al -0.09 -0.03 -0.49", "O 1.11 1.13 -0.54", "O -1.75 -2.78 -0.64", "O -1.85 4.64 -0.84", "Al -2.73 -1.29 -0.93", "O 3.37 2.89 -1.05", "Al -1.71 -4.40 -1.16", "O -4.35 -2.36 -1.18", "O 3.45 -0.31 -1.19", "O -4.00 0.06 -1.22", "O 2.88 -3.15 -1.23", "O 0.62 -1.45 -1.27", "Al 2.64 1.36 -1.30", "O -4.16 2.85 -1.46", "Al 2.31 -1.63 -1.69", "Al 5.04 -0.96 -1.72", "Al -5.32 -0.96 -1.72", "O -0.08 -4.15 -1.85", "Al -2.65 3.62 -1.92", "Al -0.56 -2.41 -2.18", "Al -3.54 1.34 -2.23", "O -1.89 2.05 -2.26", "O 0.70 3.30 -2.51", "Al 0.45 5.06 -2.54", "O -1.90 -1.20 -2.57", "O 2.48 1.52 -3.13", "Al -0.36 2.04 -3.15", "Al 2.45 3.35 -3.40", "O 2.38 -1.38 -3.46", "O 0.04 0.35 -3.51", "Al 1.76 0.18 -4.00", "O -0.28 -2.41 -4.08", "Al -1.49 -1.00 -4.30", "O -0.47 2.59 -4.83", "O -1.42 0.08 -5.71"]}, "run_times": ["r²SCAN relaxation in VASP (198 atoms): 1,789 s on 32 vCPUs (AMD EPYC).", "single points of a free atom or molecule in VASP, in several spin states (r²SCAN) (1 atoms): 32 s on 16 vCPUs (AMD EPYC).", "a leg of a r²SCAN trajectory in VASP, 4 runs (199 atoms): 634 to 7,845 s each on 32 vCPUs (AMD EPYC, Intel Xeon).", "single points in VASP (r²SCAN, r²SCAN+rVV10, PBEsol, RPBE), 3 runs (198 to 199 atoms): 442 to 621 s each on 32 vCPUs (AMD EPYC).", "single points of a free atom or molecule in VASP, in several spin states (r²SCAN, r²SCAN+rVV10, PBEsol, RPBE) (1 atoms): 54 s on 16 vCPUs (AMD EPYC).", "r²SCAN relaxation in VASP, after an impact (198 atoms): 10,784 s on 32 vCPUs (AMD EPYC).", "r²SCAN single point in VASP, with Bader's charges by critic2 (198 atoms): 412 s on 32 vCPUs (AMD EPYC)."]}